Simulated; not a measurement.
{"formula": "Hf4GaSi3", "space_group": "Pmm2", "property": "orbital make-up of the electronic states", "method": {"name": "r²SCAN, with Löwdin's projections of the states", "program": "our DFT code", "known_error": "In our tests on 61 crystals, our DFT code and VASP agreed within 0.05 eV on a centre and 1 point on a share nine times in ten, but another choice of orbitals often changes a share by 10 to 60% of itself, and typically moves a centre by 0.1 eV, or by 0.3 for an early metal's d and 0.7 for a metal's p."}, "notes": ["Our DFT code projects the states on free atoms' orbitals, made orthogonal by Löwdin's method, and our own script averages over energy, so counts and shares are approximate.", "A shell's centre is the mean energy of the middle 80% of its filled states, over all its element's atoms, and its marks are the means around their 10% and 90% points. Its count includes its share of the bonds, so a formally empty shell has one too.", "Energies are from the Fermi level, and states are counted down to −17 eV. A shell may have gaps between its marks, so its centre is a mean and needn't be a level. Weight in a distant band can pull a mark far out, and the centre too.", "Densities of states are of both spins, and are converged to about 5%, except beside narrow peaks and in dips. Those at the Fermi level are averaged over about 0.1 eV, so beside a steep edge they take in its tail.", "The rest of the states lies in shells that aren't named, such as most elements' outer s, or in no orbital, as between the atoms. Most metals' empty p shells aren't projected on, so their neighbours' counts and shares take in part of that weight.", "These states are calculated without spin–orbit coupling, which would split Hf 5d."], "values": {"filled_shells": {"Hf 5d": {"electrons_per_atom": 3.2, "centre_eV": -2.4, "lower_mark_eV": -6.8, "upper_mark_eV": -0.5}, "Ga 4s": {"electrons_per_atom": 1.0, "centre_eV": -7.43, "lower_mark_eV": -10.6, "upper_mark_eV": -3.5}, "Ga 4p": {"electrons_per_atom": 2.4, "centre_eV": -3.41, "lower_mark_eV": -8.4, "upper_mark_eV": -1.1}, "Si 3p": {"electrons_per_atom": 2.9, "centre_eV": -3.9, "lower_mark_eV": -7.8, "upper_mark_eV": -1.8}}, "states_at_the_fermi_level_per_eV_per_atom": 0.36, "mean_states_per_eV_per_atom_in_ranges_from_the_fermi_level": {"−1.5 to 0 eV": 0.52, "−0.3 to 0 eV": 0.44, "0 to 0.3 eV": 0.25, "0 to 1.5 eV": 0.33}, "shares_at_the_fermi_level_percent": {"Hf 5d": 79, "Si 3p": 8, "Ga 4p": 4, "the rest": 9}, "states_at_the_fermi_level_per_eV_per_atom_of_its_element": {"Hf 5d": 0.56, "Ga 4s": 0.006, "Ga 4p": 0.1, "Si 3p": 0.078}}, "structure": {"cell": {"a": 3.725, "b": 3.746, "c": 9.887}, "sites": [["Hf", "1a", 0, 0, 0], ["Hf", "1b", 0, 0.5, 0.288], ["Hf", "1c", 0.5, 0, 0.493], ["Hf", "1d", 0.5, 0.5, 0.7909], ["Ga", "1a", 0, 0, 0.7227], ["Si", "1b", 0, 0.5, 0.5633], ["Si", "1c", 0.5, 0, 0.2207], ["Si", "1d", 0.5, 0.5, 0.0642]], "relaxed_in": "r²SCAN", "starting_structure": "a guess, made by putting other elements into another crystal's structure, and relaxing or resizing it with learned potentials"}, "ground_state": {"method": "r²SCAN", "program": "our DFT code", "energy_above_hull_meV_per_atom": 2, "magnetic_order": "none"}, "notes_on_the_results": {"notes": ["Within 1.5 eV of the Fermi level the density of states, per eV and atom and averaged over about 0.1 eV, is highest (0.70) at the lower end of that range. Within 1.5 eV of the Fermi level it is lowest (0.18) at +0.30 eV."]}, "run_times": {"this_property": ["Our DFT code, r²SCAN single point with density of states (8 atoms, 400 k-points, 2,268-point k-mesh for the density of states): 47 s on 16 vCPUs (AMD EPYC)."]}}